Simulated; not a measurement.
{"film": "amorphous Ga–Zn oxide (Ga:Zn = 2:1)", "defect": "an added N₂ molecule", "series": "N₂ molecules in amorphous Ga–Zn oxide (Ga:Zn = 2:1), from site to site", "method": "Plane-wave PAW DFT in our DFT code, at the one k-point (¼, ¼, ¼) and at the film's own fixed lattice. r²SCAN found the structures, with the middle of a smooth cutoff at 330 eV in the searches and then at 540 eV. HSE06, DD-PBE0 and HISS are single points at those structures, at 510 eV. DD-PBE0 has 1/ε∞ = 0.313 of exact exchange, by the film's calculated ε∞, and HISS is a double range-separated hybrid. An even number of electrons was relaxed without spin, and then tested for a lower magnetic state in r²SCAN, but not in the hybrids. \"HSE06, relaxed\" is no single point, but has each structure converged again in HSE06. At each charge DFT relaxed starting structures about the site. Where a first round of those gave a form of the wanted sort, with an even number of electrons, a learned potential proposed more. The lowest form of that sort was taken, which needn't be the lowest in the cell. Where hops were searched, it then settled, step by step, into any lower minimum that it reaches with its charge kept, either over less than 0.2 eV or, if that minimum is no hop away, by a way no higher than its lowest hop. The film wasn't annealed about it. Only whole, neutral N₂ was searched. The first starts lay within about 3.5 Å of the chosen O, and were followed wherever they relaxed to. No dispersion correction was added, which would lower a molecule's energy in the film. Its turning and rattling are treated as harmonic vibrations, which is crude in a wide void. A formation energy counts from the free molecule at rest. The edges are from a 2×2×2 mesh through Γ. Electrons that spread over more than a quarter of the atoms are the band's, and give no value. Atoms' charges and spins, lengths and harmonic wavenumbers are r²SCAN's, the last with all but the defect's own atoms held. A free energy adds the ideal gases, those atoms' modes and an O₂'s spin states, less the chosen O's three modes for each O of the film that those atoms include or replace, and no other change in the film's vibrations or edges. To see whether the glass itself had relaxed, each of r²SCAN's forms was undone and relaxed, which can miss a gain. A form one hop away wasn't, and may include one. It's the end of a hop that was recorded, and others may end lower. In, Ga and Zn count as bonded to O, F or N within 2.65, 2.35 and 2.5 Å, and to Cl within 0.35 more. Two anions are bonded within 2.1 Å, or 2.3 with Cl. A metal's count of O leaves out an added O₂. Its bond to O is broken or made if it passes that length by 0.15 Å on both sides. Coordinates are in Å from the middle of the defect's anions, or from the O that has most of a lone hole, as are a form's distances to the chosen site and to other forms. The film's change leaves out any atom that is added or taken out, with its bonds.", "film's_making": "The film is modelled by 8 cubic, periodic and stoichiometric cells of 168 atoms, with no surface and no hydrogen of their own. A learned potential cooled each from a melt, at 10 K/ps from 1,900 to 700 K, at no pressure. r²SCAN relaxed the cells to zero pressure, though a cube keeps a shear stress of about 1 GPa, and aged them: it put a vacancy (neutral, and +2) or a proton at each O, or a hydride beside each metal atom, relaxed, undid that and relaxed again, and kept any form that was over 0.04 eV lower with no O–O or metal–metal bond. A wider search can still find lower ones. A sputtered or ALD film isn't made so, and its structure may differ.", "known_errors": "At 30 sites of ten such defects in three compositions, r²SCAN's search was repeated with up to twice the starts and other random shakes. Of their 55 forms, 51 kept their energy within 0.05 eV. The other four differed by 0.3 to 0.5 eV (20 to 35% of r²SCAN's mean gap), two each way, so a search can miss a lower form. In cells four times as large, relaxed again in r²SCAN at the lower cutoff and with no new search, 55 formation energies moved by 0.13 eV, and 39 levels by 0.12 (root mean squares; both about 9% of that gap). Those of charged added O, of two holes and of two trapped electrons moved by up to 0.5. At the same structures, 16 r²SCAN levels differed in VASP by 0.04 eV, and 47 formation energies by 0.08 (root mean squares; 3 and 6% of that gap).", "lab_check": "No energy or level of this defect in an amorphous film was compared with a measurement, so those and their trends with composition are unchecked.", "cell": {"atoms": "Ga48 Zn24 O96", "side_Å": 12.8, "film's_density_g/cm³": 5.08}, "site": "cell 4, site 164, an O that was chosen beside its cell's widest void", "cell's_gap_eV": {"r²SCAN": 1.93, "HSE06": 3.16, "DD-PBE0": 4.5, "HISS": 4.12, "HSE06, relaxed": 3.23}, "charges": [{"charge": "0", "starting_structures": "27", "it_is": "an N₂ molecule", "bonds": ["N–N at 1.093 Å"], "its_anions": [{"atom": "N", "its_metals_(and_how_many_O_each_has)": "none", "Bader_charge_e": 0.01}, {"atom": "N", "its_metals_(and_how_many_O_each_has)": "none", "Bader_charge_e": -0.07}], "from_the_chosen_site_Å": 2.18, "film's_change": {"furthest_move": "O by 0.47 Å"}, "atoms_within_3.5_Å_xyz": "N 0.33 0.43 0.08; N -0.33 -0.43 -0.08; O -1.63 2.06 0.05; O 2.15 -1.72 -0.03; O -0.20 -0.98 2.65; O 1.82 0.22 -2.20; Zn 1.45 -1.96 1.74; O -2.29 0.09 -2.03; Ga 2.98 -0.37 -0.94; Zn -3.06 0.87 -0.38; Zn 1.19 -2.77 -1.32; Zn -0.95 2.75 -1.54; Ga -1.95 -1.69 -2.20; Zn -2.11 -1.32 2.31; O -0.24 -2.24 -2.57", "its_own_atoms'_wavenumbers_cm⁻¹": [2400, 235, 189, 166, 139, 85], "formation_energy_eV": {"r²SCAN": 0.69, "HSE06": 1.04, "DD-PBE0": 0.97, "HISS": 0.88, "HSE06, relaxed": 1.04}, "to_add_for_a_free_energy_eV": {"against": "1 bar of N₂", "100 °C": 0.57}}], "note_on_the_runs": "A run of rough relaxations has up to four, with the time of all and the steps of the longest.", "run_times": ["rough r²SCAN relaxations of a search, in our DFT code, 8 runs (168 to 170 atoms): 309 to 1,464 s each on 4 vCPUs (AMD EPYC, Intel Xeon).", "relaxations with a learned potential, and not DFT (170 atoms): 8 s on one shared H100.", "r²SCAN relaxation and single point, in our DFT code (170 atoms): 777 s on 8 vCPUs (Intel Xeon).", "single points in HSE06, DD-PBE0, HISS, with the search for lower states, in our DFT code (170 atoms): 38 s on one H100.", "HSE06 relaxation and single point, in our DFT code (170 atoms): 28 s on one H100.", "r²SCAN force constants by finite differences, in our DFT code, 2 runs (168 to 170 atoms): 221 to 434 s each on 8 vCPUs (AMD EPYC).", "the molecule N₂ in each method, with its modes, in our DFT code (2 atoms): 212 s on 8 vCPUs (Intel Xeon).", "rough r²SCAN relaxations of a search, in our DFT code (168 atoms): 7 s on one H200.", "r²SCAN relaxation and single point, in our DFT code (168 atoms): 10 s on one H200.", "single points in HSE06, DD-PBE0, HISS, with the search for lower states, in our DFT code (168 atoms): 38 s on one H200.", "HSE06 relaxation and single point, in our DFT code (168 atoms): 18 s on one H200.", "single points in r²SCAN, HSE06, DD-PBE0, HISS, with the search for lower states, in our DFT code (168 atoms): 110 s on one H200.", "single points in HSE06, with the search for lower states, in our DFT code (168 atoms): 33 s on one H200."]}